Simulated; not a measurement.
{"property": "segregation of a dopant, solute or vacancy to a planar fault", "host": "GaN", "host_structure": "zinc-blende", "fault": "intrinsic stacking fault on (1 1 1)", "guest": "interstitial Li, at a charge of +1", "series": ["Interstitials at the intrinsic stacking fault on (1 1 1) in zinc-blende GaN"], "definition": "A segregation energy is that of the cell with the guest at a site, less that with it at the reference, 9.4 Å from the fault's middle. A negative one means that the fault binds the guest. The cell has a uniform background of opposite charge, and no free carriers. The record is for this charge alone, which needn't be the stable one. The fault is polar: in r²SCAN an electron's potential energy steps by +0.177 eV across it, as the height rises towards the cation face. So a positive guest lies 0.177 eV higher anywhere below the fault, until free carriers screen the step. Its energies are shifted to count from the crystal on the other side, with the repeated cell's own field taken out. Every method takes r²SCAN's step, so they agree more than they otherwise would.", "method": "r²SCAN, with plane waves and PAW, in a fixed periodic cell of 192 sites, in which the faults lie 21 Å apart and the guest 11.0 Å from its images. The learned potential PET-MAD, which knows no charge, relaxed 34 starts, in the empty spheres and bonds near the fault and far from it. r²SCAN relaxed every atom from 19 starts, among them the potential's lowest forms, shaken and without symmetry. The plane waves faded out smoothly about a cutoff of 510 eV, with Gaussian smearing of 0.01 eV, and energies are taken to zero width. The k-mesh was 2×2×1, shifted off Γ. The DFT code's search for lower electronic states ran on each final structure, and included magnetic ones. HSE06 and PBEsol repeated the main sites as single points on r²SCAN's structures, at 480 and 480 eV. The structures were scaled by 1.000 for PBEsol, which brings the pure host to that functional's own volume. There is no spin–orbit coupling, and no vibration or temperature. Neighbours are listed out to 2.38 Å, or to 1.22 times the nearest one's distance if that is more.", "known_errors": "No segregation energy has been checked against a measurement. Wider or longer cells moved ten guests' energies by 0.003 eV (3%) on average, and at most by 0.019. A search with about three times the starts, and harder shakes, changed one of 32 cases drawn at random by over 0.01 eV: an interstitial H, by 0.08. None of those guests had a lone pair.", "segregation_energy_on_the_lowest_site_found_in_the_fault's_own_layers_eV": {"r2SCAN": 0.353, "HSE06": 0.371, "PBEsol": 0.315}, "agreement": "The methods agree on the sign. They span 0.056, or 16% of their mean size.", "lowest_site_near_the_fault": {"height_ang": 4.21, "segregation_energy_eV": {"r2SCAN": -0.004, "HSE06": -0.009, "PBEsol": -0.001}}, "sites": [{"height_ang": -1.06, "segregation_energy_eV": {"r2SCAN": 0.437}, "r2SCAN": {"neighbours_ang": "3 N at 1.937, 3 Ga at 2.323", "bader_charge_e": 0.85, "gap_on_a_mesh_that_misses_the_band_edges_eV": 2.95}}, {"height_ang": 1.54, "segregation_energy_eV": {"r2SCAN": 0.353, "HSE06": 0.371, "PBEsol": 0.315}, "r2SCAN": {"neighbours_ang": "3 N at 1.939, 3 Ga at 2.323", "bader_charge_e": 0.85, "gap_on_a_mesh_that_misses_the_band_edges_eV": 3.01}}, {"height_ang": -3.57, "segregation_energy_eV": {"r2SCAN": 0.167}, "r2SCAN": {"neighbours_ang": "4 N at 1.912, 6 Ga at 2.358", "bader_charge_e": 0.84, "gap_on_a_mesh_that_misses_the_band_edges_eV": 2.89}}, {"height_ang": 3.57, "segregation_energy_eV": {"r2SCAN": 1.336}, "r2SCAN": {"neighbours_ang": "1 Ga at 2.129, 3 Ga at 2.135, 3 N at 2.199, 3 N at 2.204", "bader_charge_e": 0.85, "gap_on_a_mesh_that_misses_the_band_edges_eV": 3.01}}, {"height_ang": 4.21, "segregation_energy_eV": {"r2SCAN": -0.004, "HSE06": -0.009, "PBEsol": -0.001}, "r2SCAN": {"neighbours_ang": "4 N at 1.912, 6 Ga at 2.358", "bader_charge_e": 0.84, "gap_on_a_mesh_that_misses_the_band_edges_eV": 3.0}}, {"height_ang": -4.22, "segregation_energy_eV": {"r2SCAN": 1.512}, "r2SCAN": {"neighbours_ang": "4 Ga at 2.134, 6 N at 2.203", "bader_charge_e": 0.85, "gap_on_a_mesh_that_misses_the_band_edges_eV": 2.87}}, {"height_ang": 8.76, "segregation_energy_eV": {"r2SCAN": 1.341}, "r2SCAN": {"neighbours_ang": "4 Ga at 2.133, 6 N at 2.203", "bader_charge_e": 0.85, "gap_on_a_mesh_that_misses_the_band_edges_eV": 2.9}}, {"height_ang": -8.77, "segregation_energy_eV": {"r2SCAN": 0.178}, "r2SCAN": {"neighbours_ang": "4 N at 1.912, 6 Ga at 2.358", "bader_charge_e": 0.84, "gap_on_a_mesh_that_misses_the_band_edges_eV": 2.85}}, {"height_ang": 9.41, "role": "the reference", "stands_at_eV": 0.0, "r2SCAN": {"neighbours_ang": "4 N at 1.912, 6 Ga at 2.358", "bader_charge_e": 0.84, "gap_on_a_mesh_that_misses_the_band_edges_eV": 2.89}}], "clean_fault_r2SCAN": {"energy_mJ_per_m2": -52.3, "expansion_along_the_normal_ang": -0.007, "volume_for_each_site_ang3": 11.38}, "perfect_crystal_r2SCAN": {"space_group": "F-43m (216)", "unstrained_cell_to_which_the_indices_refer": {"a_ang": 4.499, "b_ang": 4.499, "c_ang": 4.499, "alpha": 90.0, "beta": 90.0, "gamma": 90.0}, "bulk_modulus_at_fixed_shape_and_sites_GPa": 196, "unstrained_gap_eV": 2.18}, "structures_r2SCAN": {"about": "The atoms are those nearest the guest, in Å from it, with z along the fault's normal.", "cell_ang": [[9.543, -5.51, 0.0], [0.0, 11.019, 0.0], [0.0, 0.0, 20.771]], "at_a_height_of_1.54_ang": ["Li 0.000 0.000 0.000", "N -1.561 -0.901 0.713", "N 0.000 1.803 0.713", "N 1.562 -0.902 0.713", "Ga -1.673 -0.966 -1.289", "Ga 0.000 1.932 -1.289", "Ga 1.673 -0.966 -1.289", "Ga -1.658 0.957 1.437", "Ga 0.000 -1.915 1.437", "Ga 1.658 0.957 1.437", "N -1.577 0.910 -1.847", "N 0.000 -1.821 -1.847", "N 1.577 0.910 -1.847"], "at_the_reference": ["Li 0.000 0.000 0.000", "N -1.561 -0.901 0.638", "N 0.000 1.803 0.638", "N 1.561 -0.901 0.638", "N 0.000 0.000 -1.913", "Ga -1.665 -0.961 -1.365", "Ga 0.000 1.922 -1.365", "Ga 1.665 -0.961 -1.365", "Ga -1.666 0.962 1.363", "Ga 0.000 -1.924 1.363", "Ga 1.666 0.962 1.363"]}, "run_times": ["r²SCAN relaxation of the perfect crystal, in the DFT code (2 atoms): 8 s on 8 vCPUs (AMD EPYC).", "r²SCAN relaxation of a fault, with single points of it and of the perfect crystal, in the DFT code, 2 runs (16 to 34 atoms): 32 to 112 s each on 16 vCPUs (AMD EPYC).", "a search of a guest's sites and forms on the learned potential PET-MAD (192 atoms): 211 s on 16 vCPUs (Intel Xeon).", "r²SCAN runs of the wide cell without a guest, in the DFT code, 2 runs (192 atoms): 23 to 72 s each on 16 vCPUs (AMD EPYC, Intel Xeon).", "r²SCAN relaxation and single point of a guest at one site, in the DFT code, 19 runs (193 atoms): 209 to 781 s each on 16 vCPUs (AMD EPYC, Intel Xeon).", "HSE06 single points on r²SCAN's structures, in the DFT code (193 atoms): 54 s on one H100.", "PBEsol search for the perfect crystal's volume, in the DFT code (2 atoms): 4 s on 8 vCPUs (AMD EPYC).", "PBEsol single points on r²SCAN's structures, in the DFT code, 3 runs (193 atoms): 97 to 219 s each on 16 vCPUs (AMD EPYC, Intel Xeon)."]}